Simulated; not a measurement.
{"formula": "Pt6AlGe", "space_group": "P4/mmm", "property": "orbital make-up of the electronic states", "method": {"name": "r²SCAN, with Löwdin's projections of the states", "program": "our DFT code", "known_error": "In our tests on 61 crystals, our DFT code and VASP agreed within 0.05 eV on a centre and 1 point on a share nine times in ten, but another choice of orbitals often changes a share by 10 to 60% of itself, and typically moves a centre by 0.1 eV, or by 0.3 for an early metal's d and 0.7 for a metal's p."}, "notes": ["Our DFT code projects the states on free atoms' orbitals, made orthogonal by Löwdin's method, and our own script averages over energy, so counts and shares are approximate.", "A shell's centre is the mean energy of the middle 80% of its filled states, over all its element's atoms, and its marks are the means around their 10% and 90% points. Its count includes its share of the bonds, so a formally empty shell has one too.", "Energies are from the Fermi level, and states are counted down to −12 eV, or −17 for Al 3p, Ge 4s and Ge 4p. A shell may have gaps between its marks, so its centre is a mean and needn't be a level. Weight in a distant band can pull a mark far out, and the centre too.", "Densities of states are of both spins, and are converged to about 5%, except beside narrow peaks and in dips. Those at the Fermi level are averaged over about 0.1 eV, so beside a steep edge they take in its tail.", "The rest of the states lies in shells that aren't named, such as most elements' outer s, or in no orbital, as between the atoms. Most metals' empty p shells aren't projected on, so their neighbours' counts and shares take in part of that weight.", "These states are calculated without spin–orbit coupling, which would split Pt 5d."], "structure": {"cell": {"a": 3.903, "c": 7.851}, "sites": [["Pt", "1a", 0, 0, 0], ["Pt", "1b", 0, 0, 0.5], ["Pt", "4i", 0, 0.5, 0.2451], ["Al", "1c", 0.5, 0.5, 0], ["Ge", "1d", 0.5, 0.5, 0.5]], "relaxed_in": "r²SCAN", "starting_structure": "a guess, made by putting other elements into another crystal's structure, and relaxing or resizing it with learned potentials"}, "values": {"filled_shells": {"Pt 5d": {"electrons_per_atom": 9.0, "centre_eV": -3.65, "lower_mark_eV": -6.3, "upper_mark_eV": -1.2}, "Al 3p": {"electrons_per_atom": 2.0, "centre_eV": -5.28, "lower_mark_eV": -8.2, "upper_mark_eV": -2.2}, "Ge 4s": {"electrons_per_atom": 1.6, "centre_eV": -8.87, "lower_mark_eV": -11.6, "upper_mark_eV": -1.4}, "Ge 4p": {"electrons_per_atom": 2.5, "centre_eV": -5.46, "lower_mark_eV": -7.9, "upper_mark_eV": -2.0}}, "states_at_the_fermi_level_per_eV_per_atom": 0.48, "mean_states_per_eV_per_atom_in_ranges_from_the_fermi_level": {"−1.5 to 0 eV": 0.7, "−0.3 to 0 eV": 0.58, "0 to 0.3 eV": 0.36, "0 to 1.5 eV": 0.4}, "shares_at_the_fermi_level_percent": {"Pt 5d": 97, "the rest": 3}, "states_at_the_fermi_level_per_eV_per_atom_of_its_element": {"Pt 5d": 0.61, "Al 3p": 0.012, "Ge 4s": 0.001, "Ge 4p": 0.018}}, "ground_state": {"method": "r²SCAN", "program": "our DFT code", "energy_above_hull_meV_per_atom": 40, "magnetic_order": "none"}, "notes_on_the_results": {"notes": ["Within 1.5 eV of the Fermi level the density of states, per eV and atom and averaged over about 0.1 eV, is highest (1.42) at −1.35 eV. Within 1.5 eV of the Fermi level it is lowest (0.15) at +0.55 eV.", "The remaining notes are on the crystal's structure and ground state.", "Another structure of this formula, one built by analogy with a form of Pt₆GaGe, in space group I-42m, lies 30 meV per atom below the crystal."]}, "run_times": {"this_property": ["Our DFT code, r²SCAN single point with density of states (8 atoms, 405 k-points, 2,601-point k-mesh for the density of states): 21 s on 16 vCPUs (Intel Xeon)."]}}